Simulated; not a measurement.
{"material": "C2/m As₂Te₃(201) on I4/mmm Ba₂ZnN₂(110)", "family": "junctions of semiconductors and insulators", "design": {"substrate": "Ba2ZnN2", "film": "As2Te3", "fit": 1}, "method": "One abrupt interface between two stoichiometric slabs in vacuum, at 0 K, with the film strained to the substrate. Indices are on the axes of each space group's standard setting. Each crystal was relaxed beforehand in r²SCAN+rVV10 in VASP. The learned potential PET-MAD ranked its faces and endings, and with D3 chose the arrangement, and but for magnetic metals and some other magnets set the film's thinning and inner displacements and each slab's far face, which DFT holds as they are. r²SCAN+rVV10 in our DFT code (PAW, 480 eV, dipole correction) relaxed up to 6 Å on each side of the interface, and the same atoms of each slab alone, for up to three pairs of endings. The values are those of the pair with the highest work of separation less the cost of its two cuts, which is the potential's less what the bare slabs gain in DFT. Band edges are those of the unstrained bulk crystals in HSE06, plus any spin–orbit shift from r²SCAN in VASP, lined up by the atoms' potentials in each slab's middle, and followed to the interface along any field there.", "check_against_measurements": {"summary": "The valence offsets were compared with published measurements on 103 pairs, whatever face was measured, and the conduction offsets on 40, many of them derived from measured gaps. They were 0.91 and 0.93 eV off (root mean square). Half of the valence offsets were within 0.38 eV, but 19 missed by over 1 eV, and the worst by 3.9 eV. Sorted afterwards, those with a face that is said to be made neutral by a partly filled plane, or with a warning of a field, did no better than predicting no change, and those with a gap of over 6 eV were about 1.2 eV off. The work and the dipole are unchecked. About a fifth of the library was added after this comparison: most of its magnets, ordered alloys and semimetals, every crystal of over 24 atoms, and those with Pr, Nd or a noble gas.", "properties": {"valence offset": {"bar": "missed, with a mean error in a change of 0.92 eV, against a bar of 0.35 and 1.76 for predicting no change", "least_change_taken_as_resolved": "0.95 eV"}, "conduction offset": {"bar": "missed, with a mean error in a change of 0.70 eV, against a bar of 0.35 and 1.42 for predicting no change", "least_change_taken_as_resolved": "0.95 eV"}}}, "known_limit": "Our DFT code often warns that a k-mesh, which is shifted off Γ, lacks the crystal's symmetry. For 107 bulk crystals with that warning, the HSE06 gaps were within 0.1 eV of VASP's. Its effect on the slabs is untested.", "warnings": ["Spin–orbit coupling may close or invert As₂Te₃'s gap, which these edges don't allow for, so they may be out by a few tenths of an eV.", "Nothing tests how far the two crystals would react in time, or whether this interface could be grown. Other faces, endings or oxygen contents can give very different values."], "caution": "Some of these results are doubtful; see the notes after them.", "substrate": {"formula": "Ba2ZnN2", "space_group": "I4/mmm", "lattice_lengths_A": [4.146, 4.146, 12.914], "face": "(110)", "cells_in_the_ending": 1, "outer_planes_before_relaxing": "Ba₂ZnN₂, Ba₂ZnN₂ at 2.9 Å", "on_the_relaxed_bare_face": "each element's outermost atom lies at a depth of 0.0 Å for Ba, 0.0 Å for Zn and 0.1 Å for N", "hse06_gap_eV": 1.18, "r2scan_rvv10_gap_without_spin_orbit_coupling_eV": 0.67, "spin_orbit_coupling_included": true, "bare_ionisation_energy_eV": 3.31, "bare_electron_affinity_eV": 2.12}, "film": {"formula": "As2Te3", "space_group": "C2/m", "lattice_lengths_A": [14.653, 4.022, 10.022], "face": "(201)", "cells_in_the_ending": 1, "outer_planes_before_relaxing": "Te, Te at 0.6 Å, AsTe at 1.3 Å, As at 1.9 Å", "on_the_relaxed_bare_face": "each element's outermost atom lies at a depth of 0.0 Å for Te and 1.4 Å for As", "note": "The lattice lengths are the unstrained crystal's, and the bare levels the strained film's.", "hse06_gap_eV": 0.67, "r2scan_rvv10_gap_without_spin_orbit_coupling_eV": 0.57, "spin_orbit_coupling_included": true, "bare_ionisation_energy_eV": 4.91, "bare_electron_affinity_eV": 4.24}, "fit": "3 cells of As₂Te₃(201) on 4 of Ba₂ZnN₂(110), with [010] along [1-10], in 151.4 Å² and 280 atoms; the film is strained by +0.2% and −2.8% in the plane and +2.5% along its normal", "values": {"valence_offset_eV": -0.27, "conduction_offset_eV": -0.79, "work_of_separation_J_per_m2": 0.43, "shortest_distance_across_A": 2.98, "interface_dipole_eV": 1.33, "alignment": "staggered (type II), with the lower conduction edge in As₂Te₃ and the higher valence edge in Ba₂ZnN₂"}, "standard_errors": {"valence_offset_eV": 0.2, "conduction_offset_eV": 0.2, "interface_dipole_eV": 0.2}, "definitions": {"valence_offset_eV": "The film's valence edge less the substrate's.", "conduction_offset_eV": "The film's conduction edge less the substrate's.", "work_of_separation_J_per_m2": "The energy to part the interface into two relaxed slabs, with the film still strained.", "shortest_distance_across_A": "The shortest distance between an atom of the substrate and one of the film.", "interface_dipole_eV": "How far joining raises the film's levels against the substrate's, from where a common vacuum level puts them.", "standard_errors": "Rough allowances for tied endings, a field in a slab, charge in r²SCAN's bands or a semimetal's gap on the k-mesh. They aren't statistical, and leave out the method's own error."}, "search": ["the learned potential PET-MAD, with D3's dispersion, relaxed 32 placings, and has a work of separation of 0.52 J/m² for this one", "Ba₂ZnN₂ ends, before relaxing and in one cell of its face, in Ba₂ZnN₂, Ba₂ZnN₂ at 2.9 Å", "As₂Te₃ ends, before relaxing and in one cell of its face, in Te, Te at 0.6 Å, AsTe at 1.3 Å, As at 1.9 Å"], "other_endings": [], "bonding": "shortest distance across 2.98 Å (Te–Zn, the film's atom first); contacts within 1.17 times their covalent radii and 0.7 Å of both atoms' shortest: Te–Zn 1.3 per nm² at 2.98–2.99 Å, Te–Ba 5.9 per nm² at 3.50–4.04 Å", "structure": {"cell_A": [[11.726, 0.0, 0.0], [-5.863, 12.914, 0.0], [0.0, 0.0, 60.48]], "symbols": "Ba Ba Zn N N Ba Ba Zn N N Ba Ba Zn N N Ba Ba Zn N N Ba Ba Zn N N Ba Ba Zn N N Ba Ba Zn N N Ba Ba Zn N N Ba Ba Zn N N Ba Ba Zn N N Ba Ba Zn N N Ba Ba Zn N N Ba Ba Zn N N Ba Ba Zn N N Ba Ba Zn N N Ba Ba Zn N N Ba Ba Zn N N Ba Ba Zn N N Ba Ba Zn N N Ba Ba Zn N N Ba Ba Zn N N Ba Ba Zn N N Ba Ba Zn N N Ba Ba Zn N N Ba Ba Zn N N Ba Ba Zn N N Ba Ba Zn N N Ba Ba Zn N N Ba Ba Zn N N Ba Ba Zn N N Ba Ba Zn N N Ba Ba Zn N N Te Te As Te As As Te As Te Te Te Te As Te As As Te As Te Te Te Te As Te As As Te As Te Te Te Te As Te As As Te As Te Te Te Te As Te As As Te As Te Te Te Te As Te As As Te As Te Te Te Te As Te As As Te As Te Te Te Te As Te As As Te As Te Te Te Te As Te As As Te As Te Te Te Te As Te As As Te As Te Te Te Te As Te As As Te As Te Te Te Te As Te As As Te As Te Te", "substrate_atoms": 160, "positions_from_the_learned_potential_A": [[2.93, 4.37, 7.83], [0.0, 2.09, 7.83], [-2.94, 12.91, 7.86], [2.93, 1.81, 7.97], [-0.02, 4.64, 7.98], [-0.0, 4.46, 10.75], [2.93, 2.0, 10.74], [11.72, 0.0, 10.66], [-0.01, 1.82, 10.65], [2.92, 4.64, 10.65], [2.93, 4.45, 13.66], [-0.0, 2.01, 13.66], [2.93, 0.0, 13.66], [2.93, 1.82, 13.66], [0.0, 4.63, 13.66], [0.0, 4.45, 16.59], [2.93, 2.01, 16.59], [0.0, 0.0, 16.59], [0.0, 1.82, 16.59], [2.93, 4.63, 16.59], [2.93, 4.45, 19.53], [-0.0, 2.01, 19.53], [2.93, 0.0, 19.53], [2.93, 1.82, 19.53], [0.0, 4.63, 19.53], [0.0, 4.45, 22.46], [2.93, 2.01, 22.46], [0.0, 0.0, 22.46], [-0.0, 1.82, 22.46], [2.93, 4.63, 22.46], [2.94, 4.43, 25.4], [0.0, 2.0, 25.42], [-2.93, 12.91, 25.45], [2.94, 1.81, 25.45], [-0.0, 4.65, 25.39], [0.01, 4.37, 28.26], [2.94, 2.14, 28.51], [5.86, 12.9, 28.28], [-0.01, 1.79, 28.17], [2.88, 4.62, 28.09], [0.0, 10.82, 7.83], [-2.93, 8.55, 7.83], [-0.01, 6.45, 7.86], [-0.0, 8.27, 7.97], [-2.96, 11.09, 7.98], [-2.93, 10.92, 10.75], [-0.0, 8.46, 10.74], [8.79, 6.46, 10.66], [-2.94, 8.28, 10.65], [-0.01, 11.09, 10.65], [0.0, 10.91, 13.66], [-2.93, 8.46, 13.66], [0.0, 6.46, 13.66], [0.0, 8.28, 13.66], [-2.93, 11.09, 13.66], [-2.93, 10.91, 16.59], [-0.0, 8.46, 16.59], [-2.93, 6.46, 16.59], [-2.93, 8.28, 16.59], [0.0, 11.09, 16.59], [0.0, 10.91, 19.53], [-2.93, 8.46, 19.53], [0.0, 6.46, 19.53], [0.0, 8.28, 19.53], [-2.93, 11.09, 19.53], [-2.93, 10.91, 22.46], [-0.0, 8.46, 22.46], [-2.93, 6.46, 22.46], [-2.93, 8.28, 22.46], [0.0, 11.09, 22.46], [0.0, 10.93, 25.39], [-2.91, 8.47, 25.36], [0.0, 6.47, 25.41], [0.0, 8.28, 25.37], [-2.95, 11.1, 25.39], [-2.99, 10.85, 28.34], [0.01, 8.67, 28.34], [-2.86, 6.46, 28.2], [-2.91, 8.29, 28.05], [-0.02, 11.21, 28.08], [8.8, 4.37, 7.83], [5.86, 2.09, 7.83], [2.92, 12.91, 7.86], [8.79, 1.81, 7.97], [5.84, 4.64, 7.98], [5.86, 4.46, 10.75], [8.79, 2.0, 10.74], [5.86, 0.0, 10.66], [5.86, 1.82, 10.65], [8.78, 4.64, 10.65], [8.79, 4.45, 13.66], [5.86, 2.01, 13.66], [8.79, 0.0, 13.66], [8.79, 1.82, 13.66], [5.86, 4.63, 13.66], [5.86, 4.45, 16.59], [8.79, 2.01, 16.59], [5.86, 0.0, 16.59], [5.86, 1.82, 16.59], [8.79, 4.63, 16.59], [8.79, 4.45, 19.53], [5.86, 2.01, 19.53], [8.79, 0.0, 19.53], [8.79, 1.82, 19.53], [5.86, 4.63, 19.53], [5.86, 4.45, 22.46], [8.79, 2.01, 22.46], [5.86, 0.0, 22.46], [5.86, 1.82, 22.46], [8.79, 4.63, 22.46], [8.79, 4.42, 25.4], [5.87, 2.0, 25.46], [2.94, 12.91, 25.45], [8.79, 1.8, 25.41], [5.86, 4.63, 25.44], [5.88, 4.44, 28.38], [8.81, 2.14, 28.54], [5.87, 0.09, 28.32], [5.88, 1.92, 28.22], [8.85, 4.62, 28.09], [5.86, 10.82, 7.83], [2.93, 8.55, 7.83], [5.85, 6.45, 7.86], [5.86, 8.27, 7.97], [2.91, 11.09, 7.98], [2.93, 10.92, 10.75], [5.86, 8.46, 10.74], [2.93, 6.46, 10.66], [2.93, 8.28, 10.65], [5.85, 11.09, 10.65], [5.86, 10.91, 13.66], [2.93, 8.46, 13.66], [5.86, 6.46, 13.66], [5.86, 8.28, 13.66], [2.93, 11.09, 13.66], [2.93, 10.91, 16.59], [5.86, 8.46, 16.59], [2.93, 6.46, 16.59], [2.93, 8.28, 16.59], [5.86, 11.09, 16.59], [5.86, 10.91, 19.53], [2.93, 8.46, 19.53], [5.86, 6.46, 19.53], [5.86, 8.28, 19.53], [2.93, 11.09, 19.53], [2.93, 10.91, 22.46], [5.86, 8.46, 22.46], [2.93, 6.46, 22.46], [2.93, 8.28, 22.46], [5.86, 11.09, 22.46], [5.87, 10.9, 25.37], [2.92, 8.46, 25.36], [5.87, 6.45, 25.41], [5.87, 8.26, 25.36], [2.94, 11.09, 25.41], [3.01, 10.85, 28.33], [5.87, 8.48, 28.27], [2.88, 6.46, 28.2], [2.94, 8.29, 28.05], [5.86, 11.09, 28.08], [-1.93, 10.9, 52.65], [7.85, 7.51, 52.08], [7.83, 0.24, 51.33], [9.79, 3.82, 51.41], [-3.88, 9.89, 50.78], [-1.93, 6.73, 50.18], [3.92, 12.72, 49.55], [7.85, 3.41, 49.61], [-1.93, 9.09, 48.86], [7.84, 5.69, 48.29], [9.8, 2.46, 46.89], [1.98, 11.98, 46.25], [-1.93, 4.78, 45.66], [7.84, 8.35, 45.48], [7.84, 1.49, 44.96], [-3.88, 11.26, 44.35], [7.84, 4.39, 43.83], [-1.93, 7.96, 43.65], [9.79, 0.76, 43.07], [-1.93, 10.28, 42.42], [7.84, 7.09, 41.07], [9.8, 3.71, 40.42], [-3.88, 9.42, 39.83], [7.84, 0.07, 39.66], [-1.93, 6.13, 39.14], [7.84, 2.98, 38.52], [-1.93, 9.03, 38.01], [3.93, 12.6, 37.83], [7.84, 5.4, 37.24], [9.79, 2.01, 36.6], [2.0, 11.76, 35.23], [7.84, 8.35, 34.78], [7.83, 1.08, 33.84], [-1.97, 4.58, 33.97], [-3.87, 10.67, 33.39], [-1.95, 7.49, 32.93], [9.75, 0.57, 32.0], [7.81, 4.21, 32.14], [-1.88, 9.84, 31.53], [7.81, 6.56, 30.96], [5.89, 10.9, 52.65], [3.94, 7.51, 52.08], [3.92, 0.24, 51.33], [5.89, 3.82, 51.41], [3.93, 9.89, 50.78], [5.89, 6.73, 50.18], [0.01, 12.72, 49.55], [3.94, 3.41, 49.61], [5.89, 9.09, 48.86], [3.93, 5.69, 48.29], [5.89, 2.46, 46.89], [-1.93, 11.98, 46.25], [5.89, 4.78, 45.66], [3.93, 8.35, 45.48], [3.94, 1.49, 44.96], [3.94, 11.26, 44.35], [3.93, 4.39, 43.83], [5.89, 7.96, 43.65], [5.89, 0.76, 43.07], [5.88, 10.28, 42.42], [3.93, 7.09, 41.07], [5.89, 3.71, 40.42], [3.93, 9.42, 39.83], [3.93, 0.07, 39.66], [5.89, 6.13, 39.14], [3.94, 2.98, 38.52], [5.88, 9.03, 38.01], [0.02, 12.6, 37.83], [3.93, 5.4, 37.24], [5.88, 2.01, 36.6], [-1.94, 11.76, 35.23], [3.93, 8.35, 34.78], [3.95, 1.08, 33.84], [5.89, 4.57, 33.96], [3.91, 10.67, 33.39], [5.89, 7.52, 32.82], [5.89, 0.57, 32.02], [3.97, 4.21, 32.15], [5.89, 9.89, 31.48], [3.97, 6.56, 30.96], [1.98, 10.9, 52.65], [0.03, 7.51, 52.08], [0.01, 0.24, 51.33], [1.98, 3.82, 51.41], [0.03, 9.89, 50.78], [1.98, 6.73, 50.18], [-3.9, 12.72, 49.55], [0.03, 3.41, 49.61], [1.98, 9.09, 48.86], [0.03, 5.69, 48.29], [1.98, 2.46, 46.89], [5.89, 11.98, 46.25], [1.98, 4.78, 45.66], [0.02, 8.35, 45.48], [0.03, 1.49, 44.96], [0.03, 11.26, 44.35], [0.02, 4.39, 43.83], [1.98, 7.96, 43.65], [1.98, 0.76, 43.07], [1.97, 10.28, 42.42], [0.02, 7.09, 41.07], [1.98, 3.71, 40.42], [0.03, 9.42, 39.83], [0.02, 0.07, 39.66], [1.98, 6.13, 39.14], [0.03, 2.98, 38.52], [1.98, 9.03, 38.01], [-3.88, 12.6, 37.83], [0.02, 5.4, 37.24], [1.97, 2.01, 36.6], [5.89, 11.77, 35.16], [0.02, 8.31, 34.72], [0.03, 1.1, 33.77], [2.01, 4.58, 33.97], [0.02, 10.71, 33.35], [2.0, 7.49, 32.92], [2.02, 0.57, 32.0], [0.03, 4.15, 32.25], [1.92, 9.84, 31.52], [0.03, 6.49, 31.08]], "relaxed_positions_A": [[2.93, 4.37, 7.83], [0.0, 2.09, 7.83], [-2.94, 12.91, 7.86], [2.93, 1.81, 7.97], [-0.02, 4.64, 7.98], [-0.0, 4.46, 10.75], [2.93, 2.0, 10.74], [11.72, 0.0, 10.66], [-0.01, 1.82, 10.65], [2.92, 4.64, 10.65], [2.93, 4.45, 13.66], [0.0, 2.01, 13.66], [2.93, 0.0, 13.66], [2.93, 1.82, 13.66], [0.0, 4.63, 13.66], [0.0, 4.45, 16.59], [2.93, 2.01, 16.59], [0.0, 0.0, 16.59], [0.0, 1.82, 16.59], [2.93, 4.63, 16.59], [2.93, 4.45, 19.53], [0.0, 2.01, 19.53], [2.93, 0.0, 19.53], [2.93, 1.82, 19.53], [0.0, 4.63, 19.53], [0.0, 4.45, 22.46], [2.93, 2.01, 22.46], [0.0, 0.0, 22.46], [0.0, 1.82, 22.46], [2.93, 4.63, 22.46], [2.94, 4.43, 25.39], [0.0, 1.99, 25.42], [-2.93, 12.91, 25.45], [2.93, 1.81, 25.47], [0.0, 4.65, 25.41], [0.0, 4.38, 28.28], [2.93, 2.09, 28.46], [5.87, 12.89, 28.27], [0.0, 1.8, 28.18], [2.89, 4.6, 28.09], [0.0, 10.82, 7.83], [-2.93, 8.55, 7.83], [-0.01, 6.45, 7.86], [-0.0, 8.27, 7.97], [-2.96, 11.09, 7.98], [-2.93, 10.92, 10.75], [-0.0, 8.46, 10.74], [8.79, 6.46, 10.66], [-2.94, 8.28, 10.65], [-0.01, 11.09, 10.65], [0.0, 10.91, 13.66], [-2.93, 8.46, 13.66], [0.0, 6.46, 13.66], [0.0, 8.28, 13.66], [-2.93, 11.09, 13.66], [-2.93, 10.91, 16.59], [0.0, 8.46, 16.59], [-2.93, 6.46, 16.59], [-2.93, 8.28, 16.59], [0.0, 11.09, 16.59], [0.0, 10.91, 19.53], [-2.93, 8.46, 19.53], [0.0, 6.46, 19.53], [0.0, 8.28, 19.53], [-2.93, 11.09, 19.53], [-2.93, 10.91, 22.46], [0.0, 8.46, 22.46], [-2.93, 6.46, 22.46], [-2.93, 8.28, 22.46], [0.0, 11.09, 22.46], [0.0, 10.93, 25.38], [-2.92, 8.45, 25.35], [0.0, 6.46, 25.42], [0.0, 8.28, 25.41], [-2.94, 11.09, 25.42], [-2.97, 10.85, 28.31], [0.0, 8.6, 28.31], [-2.88, 6.44, 28.15], [-2.93, 8.27, 28.05], [-0.0, 11.17, 28.09], [8.8, 4.37, 7.83], [5.86, 2.09, 7.83], [2.92, 12.91, 7.86], [8.79, 1.81, 7.97], [5.84, 4.64, 7.98], [5.86, 4.46, 10.75], [8.79, 2.0, 10.74], [5.86, 0.0, 10.66], [5.86, 1.82, 10.65], [8.78, 4.64, 10.65], [8.79, 4.45, 13.66], [5.86, 2.01, 13.66], [8.79, 0.0, 13.66], [8.79, 1.82, 13.66], [5.86, 4.63, 13.66], [5.86, 4.45, 16.59], [8.79, 2.01, 16.59], [5.86, 0.0, 16.59], [5.86, 1.82, 16.59], [8.79, 4.63, 16.59], [8.79, 4.45, 19.53], [5.86, 2.01, 19.53], [8.79, 0.0, 19.53], [8.79, 1.82, 19.53], [5.86, 4.63, 19.53], [5.86, 4.45, 22.46], [8.79, 2.01, 22.46], [5.86, 0.0, 22.46], [5.86, 1.82, 22.46], [8.79, 4.63, 22.46], [8.79, 4.43, 25.39], [5.87, 2.0, 25.45], [2.94, 12.91, 25.45], [8.8, 1.8, 25.47], [5.87, 4.63, 25.46], [5.87, 4.43, 28.39], [8.8, 2.09, 28.46], [5.86, 0.06, 28.29], [5.87, 1.88, 28.21], [8.84, 4.6, 28.09], [5.86, 10.82, 7.83], [2.93, 8.55, 7.83], [5.85, 6.45, 7.86], [5.86, 8.27, 7.97], [2.91, 11.09, 7.98], [2.93, 10.92, 10.75], [5.86, 8.46, 10.74], [2.93, 6.46, 10.66], [2.93, 8.28, 10.65], [5.85, 11.09, 10.65], [5.86, 10.91, 13.66], [2.93, 8.46, 13.66], [5.86, 6.46, 13.66], [5.86, 8.28, 13.66], [2.93, 11.09, 13.66], [2.93, 10.91, 16.59], [5.86, 8.46, 16.59], [2.93, 6.46, 16.59], [2.93, 8.28, 16.59], [5.86, 11.09, 16.59], [5.86, 10.91, 19.53], [2.93, 8.46, 19.53], [5.86, 6.46, 19.53], [5.86, 8.28, 19.53], [2.93, 11.09, 19.53], [2.93, 10.91, 22.46], [5.86, 8.46, 22.46], [2.93, 6.46, 22.46], [2.93, 8.28, 22.46], [5.86, 11.09, 22.46], [5.87, 10.9, 25.36], [2.92, 8.45, 25.35], [5.87, 6.44, 25.42], [5.87, 8.26, 25.39], [2.94, 11.09, 25.42], [2.98, 10.85, 28.3], [5.87, 8.47, 28.25], [2.89, 6.44, 28.15], [2.94, 8.27, 28.05], [5.86, 11.08, 28.07], [-1.93, 10.93, 52.69], [7.85, 7.53, 52.13], [7.83, 0.27, 51.37], [9.8, 3.84, 51.46], [-3.88, 9.91, 50.83], [-1.92, 6.75, 50.23], [3.92, 12.74, 49.6], [7.85, 3.43, 49.65], [-1.93, 9.11, 48.9], [7.84, 5.71, 48.34], [9.8, 2.48, 46.94], [1.98, 12.01, 46.29], [-1.93, 4.81, 45.7], [7.84, 8.37, 45.53], [7.85, 1.51, 45.01], [-3.88, 11.28, 44.39], [7.84, 4.42, 43.88], [-1.93, 7.99, 43.7], [9.8, 0.79, 43.11], [-1.93, 10.31, 42.47], [7.84, 7.12, 41.11], [9.8, 3.73, 40.47], [-3.88, 9.44, 39.88], [7.84, 0.1, 39.7], [-1.92, 6.15, 39.18], [7.85, 3.0, 38.57], [-1.93, 9.05, 38.05], [3.94, 12.62, 37.87], [7.84, 5.42, 37.29], [9.79, 2.03, 36.64], [1.99, 11.74, 35.29], [7.83, 8.32, 34.8], [7.84, 1.08, 33.92], [-1.98, 4.69, 34.05], [-3.88, 10.67, 33.44], [-1.95, 7.52, 32.97], [9.74, 0.52, 32.06], [7.82, 4.27, 32.2], [-1.88, 9.87, 31.57], [7.83, 6.6, 30.95], [5.89, 10.93, 52.69], [3.94, 7.53, 52.13], [3.93, 0.27, 51.37], [5.89, 3.84, 51.46], [3.94, 9.91, 50.83], [5.89, 6.75, 50.23], [0.01, 12.74, 49.6], [3.94, 3.43, 49.65], [5.89, 9.11, 48.9], [3.94, 5.71, 48.34], [5.89, 2.48, 46.94], [-1.93, 12.01, 46.29], [5.89, 4.81, 45.7], [3.94, 8.37, 45.53], [3.94, 1.51, 45.01], [3.94, 11.28, 44.39], [3.93, 4.42, 43.88], [5.89, 7.99, 43.7], [5.89, 0.79, 43.11], [5.88, 10.31, 42.47], [3.93, 7.12, 41.11], [5.89, 3.73, 40.47], [3.94, 9.44, 39.88], [3.94, 0.1, 39.7], [5.89, 6.15, 39.18], [3.94, 3.0, 38.57], [5.89, 9.05, 38.05], [0.03, 12.62, 37.87], [3.93, 5.42, 37.29], [5.88, 2.03, 36.64], [-1.94, 11.74, 35.29], [3.95, 8.33, 34.8], [3.93, 1.07, 33.92], [5.89, 4.68, 34.0], [3.92, 10.68, 33.44], [5.89, 7.52, 32.78], [5.89, 0.52, 32.13], [3.96, 4.27, 32.21], [5.89, 9.94, 31.52], [3.94, 6.59, 30.95], [1.98, 10.93, 52.69], [0.03, 7.53, 52.13], [0.02, 0.27, 51.37], [1.98, 3.84, 51.46], [0.03, 9.91, 50.83], [1.98, 6.75, 50.23], [-3.9, 12.74, 49.6], [0.03, 3.43, 49.65], [1.98, 9.11, 48.9], [0.03, 5.71, 48.34], [1.98, 2.48, 46.94], [5.89, 12.01, 46.29], [1.98, 4.81, 45.7], [0.03, 8.37, 45.53], [0.03, 1.51, 45.01], [0.03, 11.28, 44.39], [0.02, 4.42, 43.88], [1.98, 7.99, 43.7], [1.98, 0.79, 43.11], [1.98, 10.31, 42.47], [0.03, 7.12, 41.11], [1.98, 3.73, 40.47], [0.03, 9.44, 39.88], [0.03, 0.1, 39.7], [1.98, 6.15, 39.18], [0.03, 3.0, 38.57], [1.98, 9.05, 38.05], [-3.88, 12.62, 37.87], [0.03, 5.42, 37.29], [1.98, 2.03, 36.64], [5.89, 11.77, 35.21], [0.02, 8.28, 34.76], [0.02, 1.08, 33.79], [2.04, 4.69, 34.05], [0.02, 10.74, 33.39], [2.0, 7.52, 32.98], [2.03, 0.52, 32.07], [0.03, 4.2, 32.33], [1.93, 9.87, 31.58], [0.02, 6.5, 31.1]], "largest_force_eV_per_A": 0.019}, "notes_on_the_results": {"warnings": ["The slab of Ba₂ZnN₂ carries a field, by which its levels are put 0.14 eV higher at the interface than in its middle. The values are less sure for that.", "In r²SCAN's narrower gaps the two crystals' bands overlap, so charge that passes between them may make the offsets too small."]}, "run_times": ["structure search with the learned potential PET-MAD and D3 (280 atoms): 485 s on 16 vCPUs (Intel Xeon).", "r²SCAN+rVV10 potentials and edges of a bulk crystal in our DFT code, 2 runs (5 to 10 atoms): 5 to 6 s each on 16 vCPUs (AMD EPYC).", "HSE06 band edges of a bulk crystal in our DFT code, 2 runs (5 to 10 atoms): 9 to 19 s each on 16 vCPUs (AMD EPYC, Intel Xeon).", "r²SCAN+rVV10 relaxation of a slab in our DFT code (280 atoms): 1,307 s on 60 vCPUs (Intel Xeon).", "r²SCAN+rVV10 single point of a slab in our DFT code (280 atoms): 505 s on 60 vCPUs (Intel Xeon).", "r²SCAN+rVV10 relaxation of a slab in our DFT code, 2 runs (120 to 160 atoms): 359 to 780 s each on 16 vCPUs (Intel Xeon).", "r²SCAN+rVV10 single point of a slab in our DFT code, 2 runs (120 to 160 atoms): 190 to 216 s each on 16 vCPUs (Intel Xeon).", "r²SCAN+rVV10 relaxation of a slab in our DFT code, with no result as it stopped with an error, 2 runs: 819 to 940 s each on 16 vCPUs (Intel Xeon).", "r²SCAN+rVV10 single point of a slab in our DFT code, with no result as it stopped with an error, 2 runs: 854 to 1,175 s each on 16 vCPUs (Intel Xeon)."]}